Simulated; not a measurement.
{"material": "Fd-3m LaPt₂(110) on Pnma YF₃(010)", "family": "metals on semiconductors and insulators", "design": {"substrate": "YF3", "film": "LaPt2", "fit": 1}, "method": "One abrupt interface between two stoichiometric slabs in vacuum, at 0 K, with the film strained to the substrate. Indices are on the axes of each space group's standard setting. Each crystal was relaxed beforehand in r²SCAN+rVV10 in VASP. The learned potential PET-MAD ranked its faces and endings, and with D3 chose the arrangement, and but for magnetic metals and some other magnets set the film's thinning and inner displacements and each slab's far face, which DFT holds as they are. r²SCAN+rVV10 in our DFT code (PAW, 480 eV, dipole correction) relaxed up to 6 Å on each side of the interface, and the same atoms of each slab alone, for up to three pairs of endings. The values are those of the pair with the highest work of separation less the cost of its two cuts, which is the potential's less what the bare slabs gain in DFT. Band edges are those of the unstrained bulk crystals in HSE06, plus any spin–orbit shift from r²SCAN in VASP, lined up by the atoms' potentials in each slab's middle, and followed to the interface along any field there.", "check_against_measurements": {"summary": "The barriers were compared with published measurements on 249 pairs, whatever face was measured and with a pair's two barriers related by its measured gap, and were 0.45 eV off for electrons and 0.53 for holes (root mean square), with the largest misses on wide gaps. Their differences between two substrates under one metal beat predicting none, though for electrons only narrowly without the gaps of over 5 eV, but those between two metals on one substrate didn't: they were 0.44 eV off against 0.38, though 70% of those measured at 0.2 eV or more had the right sign. The works were compared with those of 62 pairs, mostly from liquid drops on ceramics or glass and then raised by 28% (the median by which the solid metals' calculated surface energies exceed their liquids' measured surface tensions), and were 0.76 J/m² too high on average, most of all on nitrides, SiC and diamond, and their differences were worse than predicting none (1.04 against 0.54 J/m²). The dipole is unchecked. Where two metals' barriers were calculated to differ by 0.65 eV or more, the measured difference was typically a third of that, so a ranking of metals is the calculation's, and may not hold in real contacts. The 25 electron barriers that were calculated at 0.6 eV or less, with 1.5 eV or more for holes, were 0.5 eV too low on average. About a fifth of the library was added after this comparison: most of its magnets, ordered alloys and semimetals, every crystal of over 24 atoms, and those with Pr, Nd or a noble gas. Eleven electron barriers with those metals, seven of them Cr's, were then 0.77 eV off, or 0.43 without Cr on BN, which was 2.2 eV too low. Three more were stopped unfinished.", "properties": {"electron barrier": {"bar": "missed, with an error in a change of substrate of 0.63 eV, against a bar of 0.40 and 1.31 for predicting no change", "least_change_taken_as_resolved": "0.65 eV"}, "hole barrier": {"bar": "missed, with an error in a change of substrate of 0.80 eV, against a bar of 0.40 and 1.71 for predicting no change", "least_change_taken_as_resolved": "0.8 eV"}}, "failed": {"a barrier's change between two metals on one substrate": "an error of 0.44 eV, against a bar of 0.40 and 0.38 for predicting no change", "work of separation": "an error in a change of 1.04 J/m², against a bar of 0.45 and 0.54 for predicting no change"}}, "known_limit": "Against measurements of liquid metals on crystals with a gap, this method's works of separation did worse than predicting no change. They are those of ideal, clean faces, and can be many times the measured ones, above all on diamond, SiC and nitrides.", "warnings": ["Nothing tests how far the two crystals would react in time, or whether this interface could be grown. Other faces, endings or oxygen contents can give very different values."], "caution": "Some of these results are doubtful; see the notes after them.", "substrate": {"formula": "YF3", "space_group": "Pnma", "lattice_lengths_A": [6.37, 6.835, 4.34], "face": "(010)", "cells_in_the_ending": 1, "outer_planes_before_relaxing": "F₂, Y₂F₂ at 1.3 Å, F₂ at 2.6 Å", "on_the_relaxed_bare_face": "each element's outermost atom lies at a depth of 0.0 Å for F and 1.3 Å for Y", "hse06_gap_eV": 10.31, "r2scan_rvv10_gap_without_spin_orbit_coupling_eV": 8.72, "spin_orbit_coupling_included": true, "bare_ionisation_energy_eV": 10.79, "bare_electron_affinity_eV": 0.48}, "film": {"formula": "LaPt2", "space_group": "Fd-3m", "lattice_lengths_A": [7.801, 7.801, 7.801], "face": "(110)", "cells_in_the_ending": 1, "outer_planes_before_relaxing": "Pt, La₂Pt₂ at 1.4 Å, Pt₂ at 2.8 Å (the cut goes through a plane of Pt₂, and leaves it partly filled, with Pt)", "on_the_relaxed_bare_face": "each element's outermost atom lies at a depth of 0.0 Å for Pt and 0.6 Å for La", "note": "The lattice lengths are the unstrained crystal's, and the bare levels the strained film's.", "bare_work_function_eV": 3.59}, "fit": "2 cells of LaPt₂(110) on 3 of YF₃(010), with [001] along [101], in 82.9 Å² and 204 atoms; the film is strained by +0.0% and −3.6% in the plane and +2.2% along its normal", "values": {"electron_barrier_eV": 2.98, "hole_barrier_eV": 7.34, "work_of_separation_J_per_m2": 0.75, "shortest_distance_across_A": 2.35, "interface_dipole_eV": 0.14}, "standard_errors": {}, "definitions": {"electron_barrier_eV": "The substrate's conduction edge less the Fermi level.", "hole_barrier_eV": "The Fermi level less the substrate's valence edge.", "work_of_separation_J_per_m2": "The energy to part the interface into two relaxed slabs, with the film still strained.", "shortest_distance_across_A": "The shortest distance between an atom of the substrate and one of the film.", "interface_dipole_eV": "How far joining raises the film's levels against the substrate's, from where a common vacuum level puts them."}, "search": ["the learned potential PET-MAD, with D3's dispersion, relaxed 32 placings of 3 pairs of endings, and has a work of separation of 1.02 J/m² for this one", "YF₃ ends, before relaxing and in one cell of its face, in F₂, Y₂F₂ at 1.3 Å, F₂ at 2.6 Å", "LaPt₂ ends, before relaxing and in one cell of its face, in Pt, La₂Pt₂ at 1.4 Å, Pt₂ at 2.8 Å (the cut goes through a plane of Pt₂, and leaves it partly filled, with Pt)"], "other_endings": ["in the same DFT with LaPt₂ ending in Pt₂, La₂Pt₂ at 1.4 Å, Pt₂ at 2.8 Å, which ranks 0.06 J/m² behind: electron barrier 3.65 eV, hole barrier 6.66 eV, dipole −0.94 eV and work of separation 0.70 J/m², with a bare work function of 3.19 eV for LaPt₂ and La–F nearest across (its joined cell's furthest atom, of La, moved 0.67 Å; less sure, for a rearranged bare slab)", "in the same DFT with LaPt₂ ending in La₂Pt₂, Pt₂ at 1.4 Å, La₂Pt₂ at 2.8 Å, which ranks 0.22 J/m² behind: electron barrier 1.99 eV, hole barrier 8.32 eV, dipole +0.18 eV and work of separation 0.62 J/m², with a bare work function of 2.64 eV for LaPt₂ and La–F nearest across (its joined cell's furthest atom, of Pt, moved 0.42 Å)"], "bonding": "shortest distance across 2.35 Å (La–F, the film's atom first); contacts within 1.17 times their covalent radii and 0.7 Å of both atoms' shortest: La–F 6.0 per nm² at 2.35–2.53 Å, Pt–Y 2.4 per nm² at 2.90–3.40 Å", "structure": {"cell_A": [[4.34, 6.37, 0.0], [-8.679, 6.37, 0.0], [0.0, 0.0, 48.0]], "symbols": "F F Y Y F F F F F F Y Y F F F F F F Y Y F F F F F F Y Y F F F F F F Y Y F F F F F F Y Y F F F F F F Y Y F F F F F F Y Y F F F F F F Y Y F F F F F F Y Y F F F F F F Y Y F F F F F F Y Y F F F F F F Y Y F F F F F F Y Y F F F F F F Y Y F F F F F F Y Y F F F F F F Y Y F F F F F F Y Y F F F F Pt La La Pt Pt Pt Pt La La Pt Pt Pt Pt La La Pt Pt Pt Pt La La Pt Pt Pt Pt La La Pt Pt Pt Pt La La Pt Pt Pt Pt La La Pt Pt Pt Pt La La Pt Pt Pt Pt La La Pt Pt Pt Pt La La Pt Pt Pt", "substrate_atoms": 144, "positions_from_the_learned_potential_A": [[-1.57, 10.56, 6.56], [-0.6, 7.38, 6.56], [-4.68, 5.56, 7.83], [-1.83, 8.74, 7.83], [-3.89, 9.69, 7.78], [-2.61, 6.5, 7.78], [-0.55, 7.42, 9.14], [-1.62, 10.61, 9.15], [-3.82, 11.7, 9.98], [-2.69, 8.51, 9.98], [-4.07, 7.21, 11.27], [-2.45, 10.39, 11.27], [-0.37, 9.42, 11.28], [-6.14, 6.23, 11.28], [-2.68, 8.5, 12.56], [-3.83, 11.68, 12.56], [-1.66, 10.61, 13.42], [-0.51, 7.43, 13.42], [-4.61, 5.54, 14.7], [-1.9, 8.72, 14.7], [-3.97, 9.69, 14.7], [-2.54, 6.5, 14.7], [-0.51, 7.43, 15.98], [-1.66, 10.61, 15.98], [-3.83, 11.68, 16.84], [-2.68, 8.5, 16.84], [-4.07, 7.2, 18.12], [-2.44, 10.39, 18.12], [-0.37, 9.42, 18.12], [-6.14, 6.24, 18.12], [-2.68, 8.5, 19.39], [-3.83, 11.68, 19.39], [-1.66, 10.61, 20.26], [-0.51, 7.43, 20.26], [-4.57, 5.53, 21.5], [-1.92, 8.72, 21.49], [-3.98, 9.68, 21.54], [-2.53, 6.51, 21.57], [-0.54, 7.48, 22.85], [-1.61, 10.61, 22.8], [-3.79, 11.59, 23.71], [-2.73, 8.64, 23.76], [-4.08, 7.27, 24.98], [-2.18, 10.49, 24.94], [-0.21, 9.44, 25.12], [-6.17, 6.36, 24.97], [-2.77, 8.74, 26.26], [-3.73, 11.48, 26.23], [2.77, 4.19, 6.56], [-4.94, 7.38, 6.56], [-4.68, 11.93, 7.83], [-6.17, 8.74, 7.83], [0.45, 3.32, 7.78], [-6.95, 6.5, 7.78], [-4.89, 7.42, 9.14], [2.72, 4.24, 9.15], [0.52, 5.33, 9.98], [-7.03, 8.51, 9.98], [0.27, 0.84, 11.27], [1.89, 4.02, 11.27], [-4.71, 9.42, 11.28], [2.54, 6.23, 11.28], [-7.02, 8.5, 12.56], [0.51, 5.31, 12.56], [2.68, 4.24, 13.42], [-4.85, 7.43, 13.42], [-4.61, 11.91, 14.7], [-6.24, 8.72, 14.7], [0.37, 3.32, 14.7], [-6.88, 6.5, 14.7], [-4.85, 7.43, 15.98], [2.68, 4.24, 15.98], [0.51, 5.31, 16.84], [-7.02, 8.5, 16.84], [0.27, 0.83, 18.12], [1.9, 4.02, 18.12], [-4.71, 9.42, 18.12], [2.54, 6.24, 18.12], [-7.02, 8.5, 19.39], [0.51, 5.31, 19.39], [2.68, 4.24, 20.26], [-4.85, 7.43, 20.26], [-4.59, 11.88, 21.49], [-6.25, 8.69, 21.49], [0.35, 3.31, 21.6], [-6.86, 6.48, 21.57], [-4.81, 7.46, 22.83], [2.68, 4.2, 22.84], [0.47, 5.34, 23.65], [-7.03, 8.4, 23.68], [0.27, 0.74, 24.95], [1.72, 3.94, 24.83], [-5.05, 9.33, 25.36], [2.55, 6.23, 25.11], [1.23, 2.28, 26.34], [0.6, 5.21, 26.25], [-1.57, 4.19, 6.56], [-0.6, 1.01, 6.56], [-0.34, 5.56, 7.83], [-1.83, 2.38, 7.83], [-3.89, 3.32, 7.78], [1.73, 6.5, 7.78], [-0.55, 1.05, 9.14], [-1.62, 4.24, 9.15], [-3.82, 5.33, 9.98], [-2.69, 2.14, 9.98], [0.27, 7.21, 11.27], [-2.45, 4.02, 11.27], [-0.37, 3.05, 11.28], [-1.8, 6.23, 11.28], [-2.68, 2.13, 12.56], [-3.83, 5.31, 12.56], [-1.66, 4.24, 13.42], [-0.51, 1.06, 13.42], [-0.27, 5.54, 14.7], [-1.9, 2.35, 14.7], [-3.97, 3.32, 14.7], [1.8, 6.5, 14.7], [-0.51, 1.06, 15.98], [-1.66, 4.24, 15.98], [-3.83, 5.31, 16.84], [-2.68, 2.13, 16.84], [0.27, 7.2, 18.12], [-2.44, 4.02, 18.12], [-0.37, 3.05, 18.12], [-1.8, 6.24, 18.12], [-2.68, 2.13, 19.39], [-3.83, 5.31, 19.39], [-1.66, 4.24, 20.26], [-0.51, 1.06, 20.26], [-0.29, 5.53, 21.48], [-1.91, 2.34, 21.53], [-3.96, 3.3, 21.56], [1.78, 6.5, 21.57], [-0.53, 0.97, 22.86], [-1.73, 4.27, 22.81], [-3.9, 5.34, 23.75], [-2.63, 2.12, 23.86], [0.27, 7.18, 24.92], [-2.4, 4.1, 25.04], [-0.41, 3.03, 24.75], [-1.83, 6.3, 25.02], [-0.3, 7.52, 26.92], [-3.91, 5.4, 26.24], [-1.64, 3.65, 41.44], [0.04, 5.98, 40.88], [0.77, 2.39, 40.58], [2.54, 7.23, 40.04], [0.33, 8.83, 40.14], [2.35, 4.61, 39.33], [-1.82, 3.3, 38.83], [-0.17, 0.92, 37.48], [0.77, 7.17, 37.58], [-1.84, 5.7, 37.55], [0.37, 4.14, 37.55], [-1.8, 3.31, 36.12], [2.54, 4.9, 36.12], [-0.15, 5.7, 34.71], [0.89, 2.5, 34.72], [2.54, 7.29, 34.72], [0.37, 8.88, 34.71], [2.56, 4.92, 33.26], [-1.76, 3.35, 33.38], [-0.17, 0.92, 31.93], [0.77, 7.17, 31.83], [-1.82, 5.69, 31.88], [0.38, 4.13, 31.87], [-1.78, 3.3, 30.61], [2.35, 4.64, 30.07], [-0.07, 5.91, 28.57], [0.76, 2.42, 28.8], [2.43, 7.27, 29.35], [0.29, 8.97, 29.4], [-1.85, 3.43, 27.86], [-5.98, 6.84, 41.44], [-4.3, 9.17, 40.88], [-3.57, 5.57, 40.58], [-1.8, 10.42, 40.04], [-4.01, 12.01, 40.14], [-1.99, 7.8, 39.33], [-6.16, 6.48, 38.83], [-4.51, 4.1, 37.48], [-3.57, 10.35, 37.58], [-6.18, 8.88, 37.55], [-3.97, 7.32, 37.55], [-6.14, 6.49, 36.12], [-1.8, 8.09, 36.12], [-4.49, 8.89, 34.71], [-3.45, 5.69, 34.72], [-1.8, 10.47, 34.72], [-3.97, 12.06, 34.71], [-1.79, 8.11, 33.28], [-6.14, 6.52, 33.39], [-4.5, 4.13, 31.93], [-3.63, 10.26, 31.7], [-6.2, 8.87, 31.91], [-3.98, 7.26, 31.95], [-6.15, 6.46, 30.68], [-2.0, 7.84, 30.19], [-4.27, 9.57, 28.03], [-3.58, 5.62, 28.75], [-1.9, 10.45, 29.35], [-4.02, 12.21, 29.31], [-5.83, 6.99, 28.08]], "relaxed_positions_A": [[-1.57, 10.56, 6.56], [-0.6, 7.38, 6.56], [-4.68, 5.56, 7.83], [-1.83, 8.74, 7.83], [-3.89, 9.69, 7.78], [-2.61, 6.5, 7.78], [-0.55, 7.42, 9.14], [-1.62, 10.61, 9.15], [-3.82, 11.7, 9.98], [-2.69, 8.51, 9.98], [-4.07, 7.21, 11.27], [-2.45, 10.39, 11.27], [-0.37, 9.42, 11.28], [-6.14, 6.23, 11.28], [-2.68, 8.5, 12.56], [-3.83, 11.68, 12.56], [-1.66, 10.61, 13.42], [-0.51, 7.43, 13.42], [-4.61, 5.54, 14.7], [-1.9, 8.72, 14.7], [-3.97, 9.69, 14.7], [-2.54, 6.5, 14.7], [-0.51, 7.43, 15.98], [-1.66, 10.61, 15.98], [-3.83, 11.68, 16.84], [-2.68, 8.5, 16.84], [-4.07, 7.2, 18.12], [-2.44, 10.39, 18.12], [-0.37, 9.42, 18.12], [-6.14, 6.24, 18.12], [-2.68, 8.5, 19.39], [-3.83, 11.68, 19.39], [-1.66, 10.61, 20.26], [-0.51, 7.43, 20.26], [-4.59, 5.54, 21.55], [-1.91, 8.73, 21.54], [-3.97, 9.7, 21.52], [-2.54, 6.53, 21.54], [-0.53, 7.48, 22.83], [-1.63, 10.61, 22.8], [-3.81, 11.63, 23.65], [-2.74, 8.6, 23.73], [-4.1, 7.24, 25.02], [-2.31, 10.45, 24.95], [-0.29, 9.45, 25.11], [-6.16, 6.29, 24.93], [-2.83, 8.73, 26.28], [-3.78, 11.56, 26.16], [2.77, 4.19, 6.56], [-4.94, 7.38, 6.56], [-4.68, 11.93, 7.83], [-6.17, 8.74, 7.83], [0.45, 3.32, 7.78], [-6.95, 6.5, 7.78], [-4.89, 7.42, 9.14], [2.72, 4.24, 9.15], [0.52, 5.33, 9.98], [-7.03, 8.51, 9.98], [0.27, 0.84, 11.27], [1.89, 4.02, 11.27], [-4.71, 9.42, 11.28], [2.54, 6.23, 11.28], [-7.02, 8.5, 12.56], [0.51, 5.31, 12.56], [2.68, 4.24, 13.42], [-4.85, 7.43, 13.42], [-4.61, 11.91, 14.7], [-6.24, 8.72, 14.7], [0.37, 3.32, 14.7], [-6.88, 6.5, 14.7], [-4.85, 7.43, 15.98], [2.68, 4.24, 15.98], [0.51, 5.31, 16.84], [-7.02, 8.5, 16.84], [0.27, 0.83, 18.12], [1.9, 4.02, 18.12], [-4.71, 9.42, 18.12], [2.54, 6.24, 18.12], [-7.02, 8.5, 19.39], [0.51, 5.31, 19.39], [2.68, 4.24, 20.26], [-4.85, 7.43, 20.26], [-4.62, 11.9, 21.52], [-6.24, 8.7, 21.52], [0.36, 3.32, 21.56], [-6.88, 6.49, 21.54], [-4.83, 7.45, 22.81], [2.66, 4.22, 22.8], [0.49, 5.36, 23.64], [-7.03, 8.4, 23.65], [0.24, 0.76, 24.95], [1.76, 3.96, 24.85], [-4.97, 9.35, 25.15], [2.54, 6.23, 25.0], [1.28, 2.27, 26.29], [0.63, 5.22, 26.25], [-1.57, 4.19, 6.56], [-0.6, 1.01, 6.56], [-0.34, 5.56, 7.83], [-1.83, 2.38, 7.83], [-3.89, 3.32, 7.78], [1.73, 6.5, 7.78], [-0.55, 1.05, 9.14], [-1.62, 4.24, 9.15], [-3.82, 5.33, 9.98], [-2.69, 2.14, 9.98], [0.27, 7.21, 11.27], [-2.45, 4.02, 11.27], [-0.37, 3.05, 11.28], [-1.8, 6.23, 11.28], [-2.68, 2.13, 12.56], [-3.83, 5.31, 12.56], [-1.66, 4.24, 13.42], [-0.51, 1.06, 13.42], [-0.27, 5.54, 14.7], [-1.9, 2.35, 14.7], [-3.97, 3.32, 14.7], [1.8, 6.5, 14.7], [-0.51, 1.06, 15.98], [-1.66, 4.24, 15.98], [-3.83, 5.31, 16.84], [-2.68, 2.13, 16.84], [0.27, 7.2, 18.12], [-2.44, 4.02, 18.12], [-0.37, 3.05, 18.12], [-1.8, 6.24, 18.12], [-2.68, 2.13, 19.39], [-3.83, 5.31, 19.39], [-1.66, 4.24, 20.26], [-0.51, 1.06, 20.26], [-0.3, 5.55, 21.52], [-1.9, 2.36, 21.57], [-3.96, 3.32, 21.54], [1.78, 6.52, 21.54], [-0.54, 1.0, 22.83], [-1.71, 4.28, 22.77], [-3.88, 5.34, 23.72], [-2.66, 2.15, 23.81], [0.28, 7.19, 24.98], [-2.37, 4.08, 25.04], [-0.38, 3.06, 24.68], [-1.8, 6.29, 24.92], [-0.48, 7.41, 26.93], [-3.78, 5.39, 26.25], [-1.6, 3.71, 41.36], [0.07, 6.04, 40.8], [0.81, 2.44, 40.5], [2.58, 7.29, 39.97], [0.37, 8.88, 40.06], [2.38, 4.67, 39.25], [-1.78, 3.35, 38.75], [-0.14, 0.97, 37.4], [0.8, 7.22, 37.5], [-1.81, 5.75, 37.47], [0.4, 4.19, 37.47], [-1.77, 3.36, 36.05], [2.57, 4.96, 36.05], [-0.11, 5.76, 34.64], [0.92, 2.56, 34.64], [2.57, 7.34, 34.64], [0.4, 8.93, 34.64], [2.58, 4.98, 33.19], [-1.73, 3.4, 33.29], [-0.14, 0.97, 31.86], [0.82, 7.23, 31.82], [-1.79, 5.73, 31.79], [0.41, 4.17, 31.79], [-1.74, 3.34, 30.5], [2.46, 4.59, 30.04], [-0.03, 5.83, 28.61], [0.82, 2.37, 28.77], [2.44, 7.21, 29.3], [0.32, 8.9, 29.32], [-1.85, 3.2, 27.76], [-5.94, 6.89, 41.36], [-4.27, 9.22, 40.8], [-3.53, 5.63, 40.5], [-1.76, 10.47, 39.97], [-3.97, 12.06, 40.06], [-1.96, 7.85, 39.25], [-6.12, 6.54, 38.75], [-4.48, 4.16, 37.4], [-3.54, 10.41, 37.5], [-6.15, 8.94, 37.47], [-3.94, 7.38, 37.47], [-6.11, 6.55, 36.05], [-1.77, 8.14, 36.05], [-4.45, 8.94, 34.64], [-3.42, 5.74, 34.64], [-1.77, 10.53, 34.64], [-3.93, 12.12, 34.64], [-1.77, 8.16, 33.19], [-6.1, 6.57, 33.32], [-4.46, 4.16, 31.88], [-3.54, 10.39, 31.74], [-6.16, 8.9, 31.87], [-3.97, 7.29, 31.87], [-6.15, 6.53, 30.6], [-1.98, 7.93, 30.2], [-4.15, 9.27, 28.31], [-3.5, 5.52, 28.76], [-1.81, 10.52, 29.3], [-3.97, 12.19, 29.2], [-5.76, 6.89, 27.96]], "largest_force_eV_per_A": 0.046}, "notes_on_the_results": {"warnings": ["The joined cell has rearranged, moving an atom of F in YF₃ by 2.5 Å, and another search could end elsewhere.", "The crystals have begun to react or mix, and the values include that. These atoms have lost at least half of their shortest bonds to their own crystal, and are bonded to the other: 1 F of YF₃ (from Y to La)."]}, "run_times": ["structure search with the learned potential PET-MAD and D3 (204 atoms): 530 s on 16 vCPUs (AMD EPYC).", "r²SCAN+rVV10 potentials and edges of a bulk crystal in our DFT code (16 atoms): 5 s on 16 vCPUs (AMD EPYC).", "HSE06 band edges of a bulk crystal in our DFT code (16 atoms): 9 s on 16 vCPUs (Intel Xeon).", "r²SCAN+rVV10 relaxation of a slab in our DFT code, 7 runs (60 to 204 atoms): 74 to 974 s each on 16 vCPUs (AMD EPYC, Intel Xeon).", "r²SCAN+rVV10 single point of a slab in our DFT code, 3 runs (204 atoms): 339 to 396 s each on 60 vCPUs (Intel Xeon).", "r²SCAN+rVV10 single point of a slab in our DFT code, 4 runs (60 to 144 atoms): 88 to 155 s each on 16 vCPUs (AMD EPYC).", "r²SCAN+rVV10 relaxation of a slab in our DFT code (204 atoms): 3,705 s on 16 vCPUs (Intel Xeon)."]}